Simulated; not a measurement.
{"formula": "Fr3PtH5", "space_group": "P4/mbm", "property": "effective masses", "method": {"name": "r²SCAN+rVV10 without spin–orbit coupling or phonons, as the bare bands' conductivity masses, averaged over each edge's carriers at 300 K", "program": "The DFT code and BoltzTraP2 26.3.1", "known_error": "In our tests against HSE06 with spin–orbit coupling, r²SCAN's mean masses were 8% off for the electrons of 12 semiconductors and 13% off for the holes of nine, which were mostly too light."}, "notes": ["A carrier's mass is the harmonic mean over directions.", "The distance to the next band is the least at one k-point, among the states within 0.1 eV of the edge.", "Spin–orbit coupling on its heavy atoms can change the masses markedly.", "The remaining notes are on the crystal's structure and ground state.", "Nearly all the compounds of Fr from which the hull is built are copies of like elements' compounds, so a missing competing phase is likelier than usual.", "The gap in r²SCAN+rVV10 is typically 20 to 30% too narrow, by our tests."], "structure": {"cell": {"a": 8.164, "c": 6.287}, "sites": [["Fr", "2a", 0, 0, 0], ["Fr", "4h", 0.1843, 0.6843, 0.5], ["Pt", "2d", 0, 0.5, 0], ["H", "2b", 0, 0, 0.5], ["H", "8k", 0.3973, 0.8973, 0.1824]], "relaxed_in": "r²SCAN+rVV10", "starting_structure": "a guess, made by putting other elements into another crystal's structure, with its cell estimated from like compounds, by learned potentials and a fit to DFT's volumes"}, "values": {"electron_mass_mₑ": 0.75, "electron_masses_by_direction_mₑ": {"in the ab plane": 0.83, "along c": 0.63}, "electron_density_of_states_mass_mₑ": 1.3, "effective_density_of_conduction_states_at_300_K_per_cm3": 3.8e+19, "conduction_bottom_at": "M", "distance_to_the_next_conduction_band_eV": 0.0, "hole_mass_mₑ": 0.61, "hole_masses_by_direction_mₑ": {"in the ab plane": 0.59, "along c": 0.66}, "hole_density_of_states_mass_mₑ": 0.59, "effective_density_of_valence_states_at_300_K_per_cm3": 1.1e+19, "valence_top_at": "Z", "distance_to_the_next_valence_band_eV": 1.07}, "ground_state": {"method": "r²SCAN+rVV10", "program": "dft", "energy_above_hull_meV_per_atom": 0, "magnetic_order": "none"}, "notes_on_the_results": {"notes": ["Two bands meet at the conduction bottom, to within 5 meV."]}, "run_times": {"this_property": ["r²SCAN+rVV10 single point with band energies, 6 runs (18 atoms, 24 k-points): from 24 s (bands at 24 k-points) to 1.9 min (bands at 320 k-points) on 16 vCPUs (Intel Xeon), summing to 5.3 min.", "BoltzTraP2, band interpolation and Boltzmann transport (18 atoms, 3 bands, 325 irreducible k-points): 13 s on 4 vCPUs (AMD EPYC).", "Together these used 86 vCPU-minutes."]}}